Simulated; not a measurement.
{"series": "On SrF₂(111), one Sr atom takes 1 of a neutral base", "what_changes": "the ligand", "about": "These values are gathered from the members' own records, and the series may have further members that aren't given here. A pair of members is compared in the methods that have both. The methods disagree on it if two put it in opposite orders, each by more than any stated margin, and it's otherwise too close to tell if one is within that margin. Signs are counted likewise. A percentage is null where the mean size is within the margin. Agreement between methods doesn't show that they're right.", "quantities": [{"quantity": "the energy to take up the last ligand, in eV", "methods_and_checks": ["A model of a step in thermal atomic layer etching. Materials and reagents are varied systematically, so this pair needn't be a known or workable etch. Each value is the energy of its equation's right side less the left, so a large positive one is a very unfavourable step. What isn't in square brackets is a gas. Each gas is the one written molecule, though some would condense or form dimers, as those of Al and Ga do strongly. Plane-wave PAW DFT, with no zero-point terms. Learned potentials proposed the structures, r²SCAN+rVV10 converged them, and any other method is a single point on those. RPBE has no dispersion term, so can put a state that dispersion binds, as it does a large adsorbed molecule, far too high. This sort of step hasn't been checked against measurements on surfaces. With two or more ligands on the atom, one search alone can miss a far lower form. "], "members": [{"member": "CO", "note": "[surface] + CO → [Sr with 1 CO].", "r²SCAN+rVV10": -0.22, "HSE06-D3(BJ)": -0.24, "rev-vdW-DF2": -0.2, "RPBE": -0.03, "ωB97M-V": -0.21}, {"member": "NH₃", "note": "[surface] + NH₃ → [Sr with 1 NH₃].", "r²SCAN+rVV10": -0.55, "HSE06-D3(BJ)": -0.56, "rev-vdW-DF2": -0.51, "RPBE": -0.28, "ωB97M-V": -0.54}, {"member": "PEt₃", "note": "[surface] + PEt₃ → [Sr with 1 PEt₃]. PEt₃ is triethylphosphine.", "r²SCAN+rVV10": -0.76, "HSE06-D3(BJ)": -0.97, "rev-vdW-DF2": -0.64, "RPBE": 0.12, "ωB97M-V": -0.75}, {"member": "PMe₃", "note": "[surface] + PMe₃ → [Sr with 1 PMe₃]. PMe₃ is trimethylphosphine.", "r²SCAN+rVV10": -0.54, "HSE06-D3(BJ)": -0.7, "rev-vdW-DF2": -0.48, "RPBE": -0.03, "ωB97M-V": -0.53}, {"member": "TMEDA", "note": "[surface] + TMEDA → [Sr with 1 TMEDA]. TMEDA is tetramethylethylenediamine.", "r²SCAN+rVV10": -0.98, "HSE06-D3(BJ)": -1.1, "rev-vdW-DF2": -0.82, "RPBE": 0.24, "ωB97M-V": -1.0}, {"member": "en", "note": "[surface] + en → [Sr with 1 en]. en is ethylenediamine.", "r²SCAN+rVV10": -0.92, "HSE06-D3(BJ)": -0.96, "rev-vdW-DF2": -0.8, "RPBE": -0.16, "ωB97M-V": -0.89}, {"member": "py", "note": "[surface] + pyridine → [Sr with 1 py]. py is pyridine.", "r²SCAN+rVV10": -0.61, "HSE06-D3(BJ)": -0.69, "rev-vdW-DF2": -0.55, "RPBE": -0.15, "ωB97M-V": -0.61}], "agreement": {"margin": 0.03, "all methods but RPBE": {"on_each_member's_sign": {"agree": 7, "disagree": 0}, "on_each_pair's_order": {"agree": 17, "disagree": 0, "too_close_to_tell": 4}}, "all methods": {"on_each_member's_sign": {"agree": 3, "disagree": 2, "too_close_to_tell": 2}, "on_each_pair's_order": {"agree": 4, "disagree": 13, "too_close_to_tell": 4}}, "HSE06-D3(BJ) against r²SCAN+rVV10": {"on_each_member's_sign": {"agree": 7, "disagree": 0}, "on_each_pair's_order": {"agree": 18, "disagree": 0, "too_close_to_tell": 3}, "mean_difference": -0.0914, "mean_absolute_difference_as_percent_of_the_mean_size": 14.0, "mean_absolute_difference_in_changes_between_members_as_percent_of_their_mean_size": 29.5}, "rev-vdW-DF2 against r²SCAN+rVV10": {"on_each_member's_sign": {"agree": 7, "disagree": 0}, "on_each_pair's_order": {"agree": 19, "disagree": 0, "too_close_to_tell": 2}, "mean_difference": 0.0829, "mean_absolute_difference_as_percent_of_the_mean_size": 12.7, "mean_absolute_difference_in_changes_between_members_as_percent_of_their_mean_size": 19.7}, "ωB97M-V against r²SCAN+rVV10": {"on_each_member's_sign": {"agree": 7, "disagree": 0}, "on_each_pair's_order": {"agree": 20, "disagree": 0, "too_close_to_tell": 1}, "mean_difference": 0.00714, "mean_absolute_difference_as_percent_of_the_mean_size": 2.0, "mean_absolute_difference_in_changes_between_members_as_percent_of_their_mean_size": 5.2}, "RPBE against r²SCAN+rVV10": {"on_each_member's_sign": {"agree": 3, "disagree": 2, "too_close_to_tell": 2}, "on_each_pair's_order": {"agree": 6, "disagree": 12, "too_close_to_tell": 3}, "mean_difference": 0.613, "mean_absolute_difference_as_percent_of_the_mean_size": 93.7, "mean_absolute_difference_in_changes_between_members_as_percent_of_their_mean_size": 141.8}}}, {"quantity": "the energy for the atom to leave with its ligands, in eV", "methods_and_checks": ["A model of a step in thermal atomic layer etching. Materials and reagents are varied systematically, so this pair needn't be a known or workable etch. Each value is the energy of its equation's right side less the left, so a large positive one is a very unfavourable step. What isn't in square brackets is a gas. Each gas is the one written molecule, though some would condense or form dimers, as those of Al and Ga do strongly. Plane-wave PAW DFT, with no zero-point terms. Learned potentials proposed the structures, r²SCAN+rVV10 converged them, and any other method is a single point on those. RPBE has no dispersion term, so can put a state that dispersion binds, as it does a large adsorbed molecule, far too high. This sort of step hasn't been checked against measurements on surfaces. With two or more ligands on the atom, one search alone can miss a far lower form. "], "members": [{"member": "CO", "note": "[Sr with 1 CO] → [vacancy] + SrF₂(CO).", "r²SCAN+rVV10": 6.67, "HSE06-D3(BJ)": 6.59, "rev-vdW-DF2": 6.1, "RPBE": 4.87, "ωB97M-V": 6.81}, {"member": "NH₃", "note": "[Sr with 1 NH₃] → [vacancy] + SrF₂(NH₃).", "r²SCAN+rVV10": 6.48, "HSE06-D3(BJ)": 6.37, "rev-vdW-DF2": 5.91, "RPBE": 4.67, "ωB97M-V": 6.56}, {"member": "PEt₃", "note": "[Sr with 1 PEt₃] → [vacancy] + SrF₂(PEt₃).", "r²SCAN+rVV10": 6.7, "HSE06-D3(BJ)": 6.73, "rev-vdW-DF2": 6.07, "RPBE": 4.36, "ωB97M-V": 6.81}, {"member": "PMe₃", "note": "[Sr with 1 PMe₃] → [vacancy] + SrF₂(PMe₃).", "r²SCAN+rVV10": 6.55, "HSE06-D3(BJ)": 6.56, "rev-vdW-DF2": 5.99, "RPBE": 4.56, "ωB97M-V": 6.66}, {"member": "TMEDA", "note": "[Sr with 1 TMEDA] → [vacancy] + SrF₂(TMEDA).", "r²SCAN+rVV10": 6.24, "HSE06-D3(BJ)": 6.27, "rev-vdW-DF2": 5.63, "RPBE": 3.87, "ωB97M-V": 6.33}, {"member": "en", "note": "[Sr with 1 en] → [vacancy] + SrF₂(en).", "r²SCAN+rVV10": 6.27, "HSE06-D3(BJ)": 6.19, "rev-vdW-DF2": 5.67, "RPBE": 4.16, "ωB97M-V": 6.29}, {"member": "py", "note": "[Sr with 1 py] → [vacancy] + SrF₂(py).", "r²SCAN+rVV10": 6.45, "HSE06-D3(BJ)": 6.38, "rev-vdW-DF2": 5.86, "RPBE": 4.47, "ωB97M-V": 6.51}], "agreement": {"margin": 0.03, "all methods but RPBE": {"on_each_member's_sign": {"agree": 7, "disagree": 0}, "on_each_pair's_order": {"agree": 17, "disagree": 1, "too_close_to_tell": 3}}, "all methods": {"on_each_member's_sign": {"agree": 7, "disagree": 0}, "on_each_pair's_order": {"agree": 13, "disagree": 6, "too_close_to_tell": 2}}, "HSE06-D3(BJ) against r²SCAN+rVV10": {"on_each_member's_sign": {"agree": 7, "disagree": 0}, "on_each_pair's_order": {"agree": 17, "disagree": 0, "too_close_to_tell": 4}, "mean_difference": -0.0386, "mean_absolute_difference_as_percent_of_the_mean_size": 0.9, "mean_absolute_difference_in_changes_between_members_as_percent_of_their_mean_size": 32.0}, "rev-vdW-DF2 against r²SCAN+rVV10": {"on_each_member's_sign": {"agree": 7, "disagree": 0}, "on_each_pair's_order": {"agree": 18, "disagree": 0, "too_close_to_tell": 3}, "mean_difference": -0.59, "mean_absolute_difference_as_percent_of_the_mean_size": 9.1, "mean_absolute_difference_in_changes_between_members_as_percent_of_their_mean_size": 14.0}, "ωB97M-V against r²SCAN+rVV10": {"on_each_member's_sign": {"agree": 7, "disagree": 0}, "on_each_pair's_order": {"agree": 18, "disagree": 0, "too_close_to_tell": 3}, "mean_difference": 0.0871, "mean_absolute_difference_as_percent_of_the_mean_size": 1.3, "mean_absolute_difference_in_changes_between_members_as_percent_of_their_mean_size": 21.5}, "RPBE against r²SCAN+rVV10": {"on_each_member's_sign": {"agree": 7, "disagree": 0}, "on_each_pair's_order": {"agree": 14, "disagree": 4, "too_close_to_tell": 3}, "mean_difference": -2.06, "mean_absolute_difference_as_percent_of_the_mean_size": 31.7, "mean_absolute_difference_in_changes_between_members_as_percent_of_their_mean_size": 127.2}}}, {"quantity": "the energy of the whole removal from this site, in eV", "methods_and_checks": ["A model of a step in thermal atomic layer etching. Materials and reagents are varied systematically, so this pair needn't be a known or workable etch. Each value is the energy of its equation's right side less the left, so a large positive one is a very unfavourable step. What isn't in square brackets is a gas. Each gas is the one written molecule, though some would condense or form dimers, as those of Al and Ga do strongly. Plane-wave PAW DFT, with no zero-point terms. Learned potentials proposed the structures, r²SCAN+rVV10 converged them, and any other method is a single point on those. RPBE has no dispersion term, so can put a state that dispersion binds, as it does a large adsorbed molecule, far too high. This sort of step hasn't been checked against measurements on surfaces. With two or more ligands on the atom, one search alone can miss a far lower form. "], "members": [{"member": "CO", "note": "[surface] + CO → [vacancy] + SrF₂(CO).", "r²SCAN+rVV10": 6.44, "HSE06-D3(BJ)": 6.36, "rev-vdW-DF2": 5.91, "RPBE": 4.85, "ωB97M-V": 6.6}, {"member": "NH₃", "note": "[surface] + NH₃ → [vacancy] + SrF₂(NH₃).", "r²SCAN+rVV10": 5.93, "HSE06-D3(BJ)": 5.81, "rev-vdW-DF2": 5.41, "RPBE": 4.39, "ωB97M-V": 6.02}, {"member": "PEt₃", "note": "[surface] + PEt₃ → [vacancy] + SrF₂(PEt₃).", "r²SCAN+rVV10": 5.94, "HSE06-D3(BJ)": 5.76, "rev-vdW-DF2": 5.43, "RPBE": 4.48, "ωB97M-V": 6.06}, {"member": "PMe₃", "note": "[surface] + PMe₃ → [vacancy] + SrF₂(PMe₃).", "r²SCAN+rVV10": 6.01, "HSE06-D3(BJ)": 5.86, "rev-vdW-DF2": 5.51, "RPBE": 4.53, "ωB97M-V": 6.13}, {"member": "TMEDA", "note": "[surface] + TMEDA → [vacancy] + SrF₂(TMEDA).", "r²SCAN+rVV10": 5.26, "HSE06-D3(BJ)": 5.17, "rev-vdW-DF2": 4.82, "RPBE": 4.11, "ωB97M-V": 5.33}, {"member": "en", "note": "[surface] + en → [vacancy] + SrF₂(en).", "r²SCAN+rVV10": 5.35, "HSE06-D3(BJ)": 5.23, "rev-vdW-DF2": 4.87, "RPBE": 3.99, "ωB97M-V": 5.41}, {"member": "py", "note": "[surface] + pyridine → [vacancy] + SrF₂(py).", "r²SCAN+rVV10": 5.84, "HSE06-D3(BJ)": 5.69, "rev-vdW-DF2": 5.31, "RPBE": 4.32, "ωB97M-V": 5.91}], "agreement": {"margin": 0.03, "all methods but RPBE": {"on_each_member's_sign": {"agree": 7, "disagree": 0}, "on_each_pair's_order": {"agree": 20, "disagree": 1}}, "all methods": {"on_each_member's_sign": {"agree": 7, "disagree": 0}, "on_each_pair's_order": {"agree": 19, "disagree": 2}}, "HSE06-D3(BJ) against r²SCAN+rVV10": {"on_each_member's_sign": {"agree": 7, "disagree": 0}, "on_each_pair's_order": {"agree": 20, "disagree": 0, "too_close_to_tell": 1}, "mean_difference": -0.127, "mean_absolute_difference_as_percent_of_the_mean_size": 2.2, "mean_absolute_difference_in_changes_between_members_as_percent_of_their_mean_size": 9.1}, "rev-vdW-DF2 against r²SCAN+rVV10": {"on_each_member's_sign": {"agree": 7, "disagree": 0}, "on_each_pair's_order": {"agree": 20, "disagree": 0, "too_close_to_tell": 1}, "mean_difference": -0.501, "mean_absolute_difference_as_percent_of_the_mean_size": 8.6, "mean_absolute_difference_in_changes_between_members_as_percent_of_their_mean_size": 7.9}, "ωB97M-V against r²SCAN+rVV10": {"on_each_member's_sign": {"agree": 7, "disagree": 0}, "on_each_pair's_order": {"agree": 20, "disagree": 0, "too_close_to_tell": 1}, "mean_difference": 0.0986, "mean_absolute_difference_as_percent_of_the_mean_size": 1.7, "mean_absolute_difference_in_changes_between_members_as_percent_of_their_mean_size": 9.1}, "RPBE against r²SCAN+rVV10": {"on_each_member's_sign": {"agree": 7, "disagree": 0}, "on_each_pair's_order": {"agree": 19, "disagree": 1, "too_close_to_tell": 1}, "mean_difference": -1.44, "mean_absolute_difference_as_percent_of_the_mean_size": 24.8, "mean_absolute_difference_in_changes_between_members_as_percent_of_their_mean_size": 35.1}}}, {"quantity": "the energy of the whole removal from the bulk crystal, in eV", "methods_and_checks": ["A model of a step in thermal atomic layer etching. Materials and reagents are varied systematically, so this pair needn't be a known or workable etch. Each value is the energy of its equation's right side less the left, so a large positive one is a very unfavourable step. What isn't in square brackets is a gas. Each gas is the one written molecule, though some would condense or form dimers, as those of Al and Ga do strongly. Plane-wave PAW DFT, with no zero-point terms. Learned potentials proposed the structures, r²SCAN+rVV10 converged them, and any other method is a single point on those. RPBE has no dispersion term, so can put a state that dispersion binds, as it does a large adsorbed molecule, far too high. This sort of step hasn't been checked against measurements on surfaces. With two or more ligands on the atom, one search alone can miss a far lower form. "], "members": [{"member": "CO", "note": "[Sr's share of the crystal] + CO → SrF₂(CO).", "r²SCAN+rVV10": 4.29, "HSE06-D3(BJ)": 4.29, "rev-vdW-DF2": 3.89, "RPBE": 3.09, "ωB97M-V": 4.36}, {"member": "NH₃", "note": "[Sr's share of the crystal] + NH₃ → SrF₂(NH₃).", "r²SCAN+rVV10": 3.77, "HSE06-D3(BJ)": 3.74, "rev-vdW-DF2": 3.39, "RPBE": 2.63, "ωB97M-V": 3.78}, {"member": "PEt₃", "note": "[Sr's share of the crystal] + PEt₃ → SrF₂(PEt₃).", "r²SCAN+rVV10": 3.78, "HSE06-D3(BJ)": 3.69, "rev-vdW-DF2": 3.41, "RPBE": 2.72, "ωB97M-V": 3.82}, {"member": "PMe₃", "note": "[Sr's share of the crystal] + PMe₃ → SrF₂(PMe₃).", "r²SCAN+rVV10": 3.85, "HSE06-D3(BJ)": 3.79, "rev-vdW-DF2": 3.49, "RPBE": 2.77, "ωB97M-V": 3.89}, {"member": "TMEDA", "note": "[Sr's share of the crystal] + TMEDA → SrF₂(TMEDA).", "r²SCAN+rVV10": 3.1, "HSE06-D3(BJ)": 3.1, "rev-vdW-DF2": 2.8, "RPBE": 2.35, "ωB97M-V": 3.09}, {"member": "en", "note": "[Sr's share of the crystal] + en → SrF₂(en).", "r²SCAN+rVV10": 3.19, "HSE06-D3(BJ)": 3.16, "rev-vdW-DF2": 2.85, "RPBE": 2.23, "ωB97M-V": 3.17}, {"member": "py", "note": "[Sr's share of the crystal] + pyridine → SrF₂(py).", "r²SCAN+rVV10": 3.68, "HSE06-D3(BJ)": 3.62, "rev-vdW-DF2": 3.29, "RPBE": 2.56, "ωB97M-V": 3.67}], "agreement": {"margin": 0.03, "all methods but RPBE": {"on_each_member's_sign": {"agree": 7, "disagree": 0}, "on_each_pair's_order": {"agree": 20, "disagree": 1}}, "all methods": {"on_each_member's_sign": {"agree": 7, "disagree": 0}, "on_each_pair's_order": {"agree": 19, "disagree": 2}}, "HSE06-D3(BJ) against r²SCAN+rVV10": {"on_each_member's_sign": {"agree": 7, "disagree": 0}, "on_each_pair's_order": {"agree": 20, "disagree": 0, "too_close_to_tell": 1}, "mean_difference": -0.0386, "mean_absolute_difference_as_percent_of_the_mean_size": 1.1, "mean_absolute_difference_in_changes_between_members_as_percent_of_their_mean_size": 8.4}, "rev-vdW-DF2 against r²SCAN+rVV10": {"on_each_member's_sign": {"agree": 7, "disagree": 0}, "on_each_pair's_order": {"agree": 20, "disagree": 0, "too_close_to_tell": 1}, "mean_difference": -0.363, "mean_absolute_difference_as_percent_of_the_mean_size": 9.9, "mean_absolute_difference_in_changes_between_members_as_percent_of_their_mean_size": 8.4}, "ωB97M-V against r²SCAN+rVV10": {"on_each_member's_sign": {"agree": 7, "disagree": 0}, "on_each_pair's_order": {"agree": 20, "disagree": 0, "too_close_to_tell": 1}, "mean_difference": 0.0171, "mean_absolute_difference_as_percent_of_the_mean_size": 0.8, "mean_absolute_difference_in_changes_between_members_as_percent_of_their_mean_size": 8.4}, "RPBE against r²SCAN+rVV10": {"on_each_member's_sign": {"agree": 7, "disagree": 0}, "on_each_pair's_order": {"agree": 19, "disagree": 1, "too_close_to_tell": 1}, "mean_difference": -1.04, "mean_absolute_difference_as_percent_of_the_mean_size": 28.5, "mean_absolute_difference_in_changes_between_members_as_percent_of_their_mean_size": 35.5}}}]}